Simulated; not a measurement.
{"material": "amorphous Al₅₉Sc₂₇Ti₉Si₅ oxide", "family": "silicate, aluminate and oxynitride glasses", "design": {"Al": 59, "Mg": 0, "Sr": 0, "La": 0, "Y": 0, "Sc": 27, "Ta": 0, "Ti": 9, "nitrogen": 0}, "nominal_atomic_percent": {"Al": 22.96, "Sc": 10.51, "Ti": 3.5, "Si": 1.95, "O": 61.09}, "method": "One small cell of this glass, which a learned potential quenched from the melt. r²SCAN in the DFT code relaxed the atoms without spin, in a cell whose volume the potential had set, and HSE06 was run on the result. A gap lies between a cell's highest filled and lowest empty levels at Γ, so tail and defect states count. The formation energy is from the elements' crystals and O₂ and N₂ molecules, with no correction. The quench is many orders of magnitude faster than any real melt's, and the glass has no hydrogen or pores, so a deposited film may be denser or lighter. This composition may crystallise or unmix when it is really melted.", "check_against_measurements": "None of these values has been checked against measurements.", "atoms_in_the_cell": {"Al": 19, "O": 50, "Sc": 9, "Si": 2, "Ti": 2}, "shows_crystalline_order": false, "formation_energy_ev_per_atom": -3.269, "r2scan_gap_ev": 3.332, "hse06_gap_ev": 4.672, "relaxation": {"converged": true, "steps": 12, "energy_change_ev": -0.197, "largest_force_left_ev_per_angstrom": 0.034}, "structure_from_the_learned_potential": {"cubic_cell_side_angstrom": 9.905, "positions_angstrom": {"Al": [[7.159, 5.081, 7.89], [4.521, 6.358, 9.087], [0.116, 6.675, 2.573], [0.788, 9.328, 2.017], [2.558, 6.919, 1.188], [7.546, 9.521, 7.419], [0.685, 1.45, 4.296], [9.877, 4.375, 9.275], [3.882, 2.418, 2.036], [8.472, 4.447, 2.351], [1.613, 4.047, 2.188], [9.507, 1.24, 9.595], [8.702, 8.948, 4.406], [7.856, 1.595, 2.778], [2.85, 3.996, 7.527], [2.878, 1.911, 9.609], [8.803, 6.972, 6.958], [3.563, 3.218, 4.605], [0.161, 8.036, 9.382]], "O": [[1.396, 1.332, 8.955], [8.573, 8.529, 6.072], [9.032, 0.56, 7.975], [0.317, 1.912, 6.073], [8.226, 1.517, 1.043], [9.856, 4.182, 1.201], [9.365, 7.102, 0.98], [6.819, 3.469, 7.369], [8.328, 8.01, 8.514], [4.116, 6.161, 0.893], [6.382, 0.647, 8.609], [8.77, 5.55, 8.481], [8.784, 3.867, 5.797], [3.741, 0.297, 7.084], [3.728, 7.665, 6.073], [1.672, 5.856, 2.301], [4.013, 1.045, 0.776], [1.67, 6.992, 9.581], [5.458, 3.05, 1.467], [1.404, 4.563, 8.309], [7.277, 1.169, 6.274], [7.229, 5.432, 1.624], [0.095, 9.535, 0.442], [5.034, 3.083, 5.534], [2.379, 3.933, 5.778], [2.322, 8.434, 2.026], [3.745, 5.476, 7.803], [3.754, 2.694, 8.27], [9.325, 5.44, 3.627], [9.903, 8.274, 3.293], [6.367, 0.629, 2.707], [6.342, 8.447, 1.228], [8.912, 0.753, 3.921], [7.235, 6.064, 6.379], [5.726, 5.522, 4.12], [9.106, 2.87, 8.788], [0.921, 3.256, 3.714], [7.664, 3.242, 3.352], [0.915, 8.373, 7.717], [5.974, 8.683, 6.753], [3.488, 4.064, 3.037], [6.174, 5.911, 9.036], [1.674, 0.09, 5.1], [7.191, 8.237, 3.817], [4.769, 8.527, 3.565], [1.364, 0.866, 2.723], [3.685, 1.669, 3.669], [2.482, 3.053, 1.011], [4.124, 8.0, 8.623], [0.413, 6.15, 6.169]], "Sc": [[3.001, 9.67, 3.655], [5.29, 4.956, 2.175], [7.46, 7.001, 0.321], [2.048, 6.713, 7.517], [1.344, 0.346, 7.099], [5.704, 7.265, 5.142], [6.759, 4.124, 5.162], [5.386, 1.822, 7.163], [6.089, 1.165, 0.568]], "Si": [[4.374, 8.711, 7.184], [6.129, 8.911, 2.757]], "Ti": [[0.413, 4.535, 5.17], [8.59, 2.252, 7.006]]}}, "structure_relaxed_by_dft": {"cubic_cell_side_angstrom": 9.905, "positions_angstrom": {"Al": [[7.238, 5.192, 7.829], [4.531, 6.379, 9.017], [0.118, 6.675, 2.58], [0.883, 9.337, 2.042], [2.611, 6.929, 1.234], [7.494, 9.514, 7.474], [0.682, 1.454, 4.319], [9.886, 4.382, 9.265], [3.843, 2.354, 2.048], [8.446, 4.46, 2.308], [1.613, 4.025, 2.196], [9.505, 1.226, 9.634], [8.746, 8.971, 4.375], [7.85, 1.618, 2.774], [2.864, 3.965, 7.52], [2.859, 1.847, 9.591], [8.976, 7.112, 6.99], [3.577, 3.206, 4.612], [0.089, 7.984, 9.477]], "O": [[1.395, 1.232, 8.898], [8.65, 8.64, 6.069], [8.97, 0.566, 8.03], [0.194, 1.857, 6.077], [8.213, 1.513, 1.045], [9.851, 4.198, 1.191], [9.291, 7.075, 1.023], [6.897, 3.547, 7.35], [8.22, 8.046, 8.577], [4.155, 6.167, 0.846], [6.338, 0.657, 8.625], [8.841, 5.603, 8.477], [8.823, 3.897, 5.809], [3.941, 0.331, 6.939], [3.822, 7.728, 5.902], [1.677, 5.851, 2.31], [3.998, 1.009, 0.777], [1.662, 7.012, 9.654], [5.418, 3.015, 1.478], [1.439, 4.587, 8.328], [7.246, 1.197, 6.324], [7.176, 5.418, 1.581], [0.116, 9.518, 0.495], [5.057, 3.154, 5.546], [2.362, 3.861, 5.788], [2.401, 8.437, 2.085], [3.745, 5.463, 7.764], [3.752, 2.676, 8.288], [9.282, 5.446, 3.598], [0.061, 8.275, 3.297], [6.356, 0.676, 2.757], [6.34, 8.584, 1.208], [8.93, 0.763, 3.87], [7.327, 6.127, 6.309], [5.732, 5.511, 4.087], [9.154, 2.856, 8.807], [0.886, 3.249, 3.712], [7.643, 3.269, 3.333], [0.671, 8.162, 7.734], [6.036, 8.59, 6.78], [3.461, 4.015, 3.026], [6.201, 6.006, 8.955], [1.623, 0.086, 5.188], [7.244, 8.255, 3.775], [4.816, 8.522, 3.541], [1.442, 0.846, 2.797], [3.715, 1.63, 3.72], [2.431, 2.98, 1.014], [3.977, 7.971, 8.473], [0.482, 6.148, 6.123]], "Sc": [[3.036, 9.63, 3.821], [5.277, 4.891, 2.14], [7.387, 7.056, 0.352], [2.024, 6.633, 7.633], [0.997, 0.245, 7.111], [5.75, 7.266, 5.092], [6.778, 4.17, 5.146], [5.37, 1.836, 7.163], [6.056, 1.08, 0.589]], "Si": [[4.417, 8.708, 7.079], [6.158, 8.967, 2.771]], "Ti": [[0.392, 4.556, 5.141], [8.538, 2.295, 7.045]]}}, "run_times": ["a learned potential's quench at 7 K/ps in LAMMPS, 4 melts to a run, 4 runs (401 atoms): 2,865 to 3,291 s each on 4 vCPUs (Intel Xeon).", "a learned potential's quench of 6 small cells in LAMMPS (80 atoms): 215 s on 4 vCPUs (Intel Xeon).", "r²SCAN relaxation, 6 runs (80 to 82 atoms): 29 to 76 s each on 16 vCPUs (AMD EPYC, Intel Xeon).", "r²SCAN single point, 6 runs (80 to 82 atoms): 7 to 15 s each on 16 vCPUs (AMD EPYC, Intel Xeon).", "HSE06 single point, 6 runs (80 to 82 atoms): 12 to 26 s each on 16 vCPUs (AMD EPYC)."]}